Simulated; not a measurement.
{"formula": "BaCuSbSe3", "space_group": "Pbam", "property": "band gap", "method": {"name": "HSE06, without phonons or spin–orbit coupling, but for the values that name the coupling", "program": "dft", "known_error": "In our tests on 80 compounds of Cu or Ag, HSE06 missed the measured gap by 0.35 eV on average, and was usually too narrow."}, "notes": ["The change that spin–orbit coupling makes to the gap is from HSE06 made self-consistent with it."], "structure": {"cell": {"a": 12.059, "b": 12.92, "c": 8.613}, "sites": [["Ba", "4g", 0.006, 0.1648, 0], ["Ba", "4h", 0.1663, 0.5172, 0.5], ["Cu", "8i", 0.2302, 0.3275, 0.243], ["Sb", "4g", 0.1976, 0.5372, 0], ["Sb", "4h", -0.0027, 0.218, 0.5], ["Se", "4g", 0.2376, 0.7374, 0], ["Se", "4h", 0.2166, 0.7635, 0.5], ["Se", "8i", 0.027, 0.3491, 0.274], ["Se", "8i", 0.1617, 0.9919, 0.217]], "relaxed_in": "r²SCAN+rVV10", "starting_structure": "a guess, made by putting other elements into another crystal's structure, and relaxing or resizing it with learned potentials"}, "values": {"band_gap_eV": 1.6, "gap_type": "direct", "valence_top_at": "Γ", "conduction_bottom_at": "Γ", "least_direct_gap_eV": 1.6, "band_gap_with_spin_orbit_eV": 1.54, "least_direct_gap_with_spin_orbit_eV": 1.54}, "ground_state": {"method": "r²SCAN+rVV10", "program": "dft", "energy_above_hull_meV_per_atom": 0, "band_gap_eV": 0.91, "band_gap_with_spin_orbit_eV": 0.9, "magnetic_order": "none"}, "run_times": {"this_property": ["HSE06 single point with band energies (48 atoms, 4 k-points, bands at 3 k-points): 58 s on 32 vCPUs (Intel Xeon).", "HSE06 single point (48 atoms, 4 k-points): 40 s on 32 vCPUs (Intel Xeon).", "HSE06+SOC single point (48 atoms, 4 k-points): 5.5 min on 32 vCPUs (Intel Xeon).", "Together these used 3.8 vCPU-hours."]}}